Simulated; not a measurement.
{"formula": "(H3O)Sc(H5O2)F5·2H2O", "space_group": "Pc", "property": "effective masses", "method": {"name": "r²SCAN+rVV10 without spin–orbit coupling or phonons, as the bare bands' conductivity masses, averaged over each edge's carriers at 300 K", "program": "The DFT code and BoltzTraP2 26.3.1"}, "notes": ["A carrier's mass is the harmonic mean over directions.", "The distance to the next band is the least at one k-point, among the states within 0.1 eV of the edge.", "A density-of-states mass gives the effective density of states at 300 K, and can lie under the conductivity mass where a band isn't parabolic.", "Values are capped at 50 mₑ. A heavier mass is only rough, and the interpolation's noise can make it far too light.", "Coordinates of k are in the reciprocal axes of the conventional cell.", "The remaining notes are on the crystal's structure and ground state.", "The gap in r²SCAN+rVV10 is typically 20 to 30% too narrow, by our tests."], "caution": "Some of these results are doubtful; see the notes after them.", "values": {"electron_mass_mₑ": 4.2, "electron_masses_by_direction_mₑ": {"along b": 1.4, "at 20° from [101]": "over 50", "at 11° from [10−1]": "over 50"}, "electron_density_of_states_mass_mₑ": 13, "effective_density_of_conduction_states_at_300_K_per_cm3": 1.1e+21, "conduction_bottom_at": "zone-boundary point k = (0.5, 0, −0.5)", "distance_to_the_next_conduction_band_eV": 0.0, "hole_mass_mₑ": 12, "hole_masses_by_direction_mₑ": {"along c": 5.8, "normal to the bc plane": 21, "along b": 39}, "hole_density_of_states_mass_mₑ": 10, "effective_density_of_valence_states_at_300_K_per_cm3": 8.3e+20, "valence_top_at": "zone-boundary point k = (0.5, 0.5, 0)", "distance_to_the_next_valence_band_eV": 0.0}, "structure": {"cell": {"a": 7.83, "b": 4.033, "c": 13.546, "beta": 107.16}, "sites": [["Sc", "2a", -0.0005, 0.0027, -0.0011], ["O", "2a", 0.1466, 0.3973, 0.7797], ["O", "2a", 0.4656, 0.3278, 0.168], ["O", "2a", 0.4969, 0.3541, 0.5068], ["O", "2a", 0.5252, 0.3259, 0.8246], ["O", "2a", 0.8453, 0.3969, 0.217], ["H", "2a", 0.1711, 0.2458, 0.7282], ["H", "2a", 0.1707, 0.2644, 0.8438], ["H", "2a", 0.3486, 0.2081, 0.1551], ["H", "2a", 0.3939, 0.2055, 0.4799], ["H", "2a", 0.4731, 0.4569, 0.1049], ["H", "2a", 0.4919, 0.4778, 0.2364], ["H", "2a", 0.5178, 0.4363, 0.8876], ["H", "2a", 0.6031, 0.2114, 0.5283], ["H", "2a", 0.6411, 0.2127, 0.8404], ["H", "2a", 0.8262, 0.2586, 0.1537], ["H", "2a", 0.8281, 0.2436, 0.271], ["H", "2a", 0.9908, 0.4999, 0.2469], ["F", "2a", 0.1811, 0.0068, 0.1398], ["F", "2a", 0.2074, 0.0237, 0.9415], ["F", "2a", 0.7951, 0.0179, 0.0599], ["F", "2a", 0.8259, 0.0024, 0.8575], ["F", "2a", 1.0004, 0.4952, 0.501]], "relaxed_in": "r²SCAN+rVV10", "starting_structure": "a guess, made by putting other elements into another crystal's structure, and relaxing or resizing it with learned potentials"}, "ground_state": {"method": "r²SCAN+rVV10", "program": "dft", "energy_above_hull_meV_per_atom": 0, "magnetic_order": "none"}, "notes_on_the_results": {"notes": ["Electrons, whose edge lies at the zone-boundary point k = (0.5, 0, −0.5): 1.41 mₑ along b, 14000 at 20° from [101] and 22000 at 11° from [10−1], with a harmonic mean of 4.23. Their density-of-states mass, with all bands and valleys, is 12.6 mₑ. Two bands meet at the edge, to within 5 meV.", "HSE06 puts the conduction bottom at Γ, so the electrons' masses may differ from these.", "A check of the slopes at some points suggests that the interpolation makes the holes about 9% too heavy."], "on_the_method": {"known_error": "We have no test on bands as narrow as its electrons' and holes', whose masses depend strongly on the functional, and whose real carriers often hop as small polarons."}}, "run_times": {"this_property": ["r²SCAN+rVV10 single point with band energies, 6 runs (46 atoms, 24 k-points): from 13 s (bands at 1 k-point) to 84 s (bands at 320 k-points) on 16 vCPUs (Intel Xeon), summing to 4.1 min.", "BoltzTraP2, band interpolation and Boltzmann transport (46 atoms, 13 bands, 299 irreducible k-points): 4 s on 4 vCPUs (AMD EPYC).", "Together these used 66 vCPU-minutes."]}}